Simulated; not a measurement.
{"formula": "Cm(SO4)F", "space_group": "Pnma", "property": "orbital make-up of the electronic states", "method": {"name": "r²SCAN, with Löwdin's projections of the states", "program": "our DFT code", "known_error": "In our tests on 61 crystals, our DFT code and VASP agreed within 0.05 eV on a centre and 1 point on a share nine times in ten, but another choice of orbitals often changes a share by 10 to 60% of itself, and typically moves a centre by 0.1 eV, or by 0.3 for an early metal's d and 0.7 for a metal's p."}, "notes": ["Our DFT code projects the states on free atoms' orbitals, made orthogonal by Löwdin's method, and our own script averages over energy, so counts and shares are approximate.", "A shell's centre is the mean energy of the middle 80% of its filled states, over all its element's atoms, and its marks are the means around their 10% and 90% points. Its count includes its share of the bonds, so a formally empty shell has one too.", "What a shell has below the lowest energy that is counted, as in the 2s bands of N, O and F, is left out, so its count can be short.", "Energies are from the valence-band top, and states are counted down to −12 eV. A shell may have gaps between its marks, so its centre is a mean and needn't be a level. Weight in a distant band can pull a mark far out, and the centre too.", "In reality the 5f states of Cm are much changed by spin–orbit coupling and by correlation, which are left out, so their figures are only a rough guide.", "The shares of the highest filled and the lowest empty state are means over any states that are degenerate with them. Those within 0.3 eV can differ, since a flatter band nearby can outweigh that state.", "The rest of the states lies in shells that aren't named, such as most elements' outer s, or in no orbital, as between the atoms. Most metals' empty p shells aren't projected on, so their neighbours' counts and shares take in part of that weight.", "The d shell of Cm is wide enough to take in part of the neighbours' states, so its weight in the filled states can be too high.", "The remaining notes are on the crystal's structure and ground state.", "Nearly all the compounds of Cm from which the hull is built are copies of like elements' compounds, so a missing competing phase is likelier than usual.", "The gap in r²SCAN is typically 20 to 30% too narrow, by our tests.", "With spin–orbit coupling a gap in r²SCAN is usually too narrow, so it needn't be nearer the real one than the gap without.", "r²SCAN can choose the wrong magnetic order, or give one to a crystal that really has none."], "caution": "The crystal's structure or ground state is in some doubt; see the notes after the results.", "structure": {"cell": {"a": 8.621, "b": 7.15, "c": 6.521}, "sites": [["Cm", "4c", 0.0559, 0.25, 0.1483], ["S", "4c", 0.4101, 0.25, 0.8128], ["O", "4c", 0.017, 0.25, 0.5141], ["O", "4c", 0.2482, 0.25, 0.8759], ["O", "8d", 0.0577, 0.5857, 0.1763], ["F", "4c", 0.294, 0.25, 0.3009]], "relaxed_in": "r²SCAN", "starting_structure": "a guess, made by putting other elements into another crystal's structure, with its cell estimated from like compounds, by learned potentials and a fit to DFT's volumes"}, "values": {"filled_shells": {"Cm 6d": {"electrons_per_atom": 1.0, "centre_eV": -4.19, "lower_mark_eV": -8.0, "upper_mark_eV": -1.5}, "Cm 5f": {"electrons_per_atom": 7.1, "centre_eV": -0.35, "lower_mark_eV": -1.7, "upper_mark_eV": 0.0}, "S 3p": {"electrons_per_atom": 1.2, "centre_eV": -6.61, "lower_mark_eV": -7.1, "upper_mark_eV": -4.2}, "O 2p": {"electrons_per_atom": 4.8, "centre_eV": -3.27, "lower_mark_eV": -7.1, "upper_mark_eV": -0.8}, "F 2p": {"electrons_per_atom": 5.5, "centre_eV": -2.81, "lower_mark_eV": -4.0, "upper_mark_eV": -1.7}}, "shares_within_0.3_eV_of_the_valence_band_top_percent": {"Cm 5f": 79, "O 2p": 15, "F 2p": 4, "Cm 6d": 1, "the rest": 1}, "shares_within_0.3_eV_of_the_conduction_band_bottom_percent": {"Cm 5f": 97, "O 2p": 1, "Cm 6d": 1, "the rest": 1}, "shares_of_the_highest_filled_state_percent": {"Cm 5f": 76, "O 2p": 20, "F 2p": 2, "Cm 6d": 1, "the rest": 1}, "shares_of_the_lowest_empty_state_percent": {"Cm 5f": 97, "Cm 6d": 1, "S 3p": 1, "the rest": 1}}, "ground_state": {"method": "r²SCAN", "program": "our DFT code", "energy_above_hull_meV_per_atom": 0, "magnetic_order": "antiferromagnetic"}, "notes_on_the_results": {"notes": ["The remaining notes are on the crystal's structure and ground state.", "In rougher runs, whose k-points may differ, another magnetic order lies only 1.3 meV per Cm above the one that is given, and has a gap in r²SCAN that is about 0.4 eV narrower."]}, "run_times": {"this_property": ["Our DFT code, r²SCAN single point with density of states (28 atoms, 48 k-points, 504-point k-mesh for the density of states, spin-polarised): 6.3 min on 16 vCPUs (Intel Xeon)."]}}